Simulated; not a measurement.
{"formula": "BaAl2(P2O7)2", "space_group": "P-1", "property": "effective masses", "method": {"name": "r²SCAN without spin–orbit coupling or phonons, as the bare bands' conductivity masses, averaged over each edge's carriers at 300 K", "program": "The DFT code and BoltzTraP2 26.3.1", "known_error": "We have no test on bands as narrow as its holes', whose masses depend strongly on the functional, and whose real carriers often hop as small polarons, while in our tests the electrons' masses of 12 semiconductors were 8% off HSE06's."}, "notes": ["A carrier's mass is the harmonic mean over directions.", "The distance to the next band is the least at one k-point, among the states within 0.1 eV of the edge.", "Coordinates of k are in the reciprocal axes of the conventional cell.", "The remaining notes are on the crystal's structure and ground state.", "The gap in r²SCAN is typically 20 to 30% too narrow, by our tests."], "values": {"electron_mass_mₑ": 0.68, "electron_masses_by_direction_mₑ": {"at 3° from [10−1]": 0.61, "at 19° from [111]": 0.7, "at 10° from [1−11]": 0.74}, "electron_density_of_states_mass_mₑ": 0.66, "effective_density_of_conduction_states_at_300_K_per_cm3": 1.3e+19, "conduction_bottom_at": "Γ", "distance_to_the_next_conduction_band_eV": 0.96, "hole_mass_mₑ": 4.7, "hole_masses_by_direction_mₑ": {"at 17° from [1−10]": 2.6, "at 5° from c": 5.4, "at 22° from the normal to the ac plane": 18}, "hole_density_of_states_mass_mₑ": 7.4, "effective_density_of_valence_states_at_300_K_per_cm3": 5.1e+20, "valence_top_at": "zone-boundary point k = (0, 0.5, −0.5)", "distance_to_the_next_valence_band_eV": 0.0}, "structure": {"cell": {"a": 6.041, "b": 6.088, "c": 7.778, "alpha": 96.59, "beta": 102.3, "gamma": 104.67}, "sites": [["Ba", "1a", 0, 0, 0], ["Al", "2i", 0.3775, 0.6907, 0.2293], ["P", "2i", 0.1808, 0.4648, 0.8073], ["P", "2i", 0.4881, 0.2444, 0.3372], ["O", "2i", 0.0747, 0.6762, 0.2627], ["O", "2i", 0.2259, 0.6382, 0.9772], ["O", "2i", 0.2464, 0.6144, 0.6593], ["O", "2i", 0.3238, 0.3692, 0.2371], ["O", "2i", 0.3328, 0.3001, 0.8288], ["O", "2i", 0.4293, 0.0077, 0.2225], ["O", "2i", 0.4789, 0.2409, 0.5271]], "relaxed_in": "r²SCAN", "starting_structure": "a guess, made by putting other elements into another crystal's structure, and relaxing or resizing it with learned potentials"}, "ground_state": {"method": "r²SCAN", "program": "dft", "energy_above_hull_meV_per_atom": 0, "magnetic_order": "none"}, "run_times": {"this_property": ["r²SCAN single point with band energies, 5 runs (21 atoms, 45 k-points): from 11 s (bands at 267 k-points) to 19 s (bands at 301 k-points) on 16 vCPUs (AMD EPYC), summing to 74 s.", "BoltzTraP2, band interpolation and Boltzmann transport (21 atoms, 5 bands, 638 irreducible k-points): 7 s on 4 vCPUs (Intel Xeon).", "Together these used 20 vCPU-minutes."]}}